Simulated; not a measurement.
{"formula": "Y4Cu2Ga5", "space_group": "P2/m", "property": "plasma frequency and Fermi velocity", "method": {"name": "r²SCAN", "program": "The DFT code and BoltzTraP2 26.3.1", "known_error": "In our tests on 28 metals, its plasma frequencies missed the measured ones by 13% in the median and were mostly too high, most of all in the magnets Fe and FeSn, at 1.7 and 2.6 times the measured."}, "notes": ["BoltzTraP2 interpolated the bands from 1860 irreducible k-points. The sums over the Fermi surface are at 300 K, without spin–orbit coupling. The plasma frequency is Drude's, unscreened. All electrons are taken to have one mean free path λ, which isn't calculated. Correlations that make electrons heavier are left out."], "caution": "The crystal's structure or ground state is in some doubt; see the notes after the results.", "structure": {"cell": {"a": 6.965, "b": 3.642, "c": 8.979, "beta": 94.48}, "sites": [["Y", "2m", 0.2438, 0, 0.5656], ["Y", "2m", 0.3183, 0, 0.1243], ["Cu", "2n", 0.4348, 0.5, 0.3668], ["Ga", "1b", 0, 0.5, 0], ["Ga", "2n", 0.0601, 0.5, 0.3028], ["Ga", "2n", 0.3158, 0.5, 0.8388]], "relaxed_in": "r²SCAN", "starting_structure": "a guess, made by putting other elements into a known structure and scaling its cell"}, "values": {"plasma_frequency_eV": 4.16, "rms_fermi_velocity_1e5_m_per_s": 4.6, "resistivity_times_mean_free_path_1e-16_ohm_m2": 13.9, "lowest_plasma_frequency_eV": 3.07, "highest_plasma_frequency_eV": 5.26, "resistivity_times_mean_free_path_along_best_axis_1e-16_ohm_m2": 9.16, "resistivity_times_mean_free_path_along_worst_axis_1e-16_ohm_m2": 23.6}, "ground_state": {"method": "r²SCAN", "program": "dft", "energy_above_hull_meV_per_atom": 172, "magnetic_order": "none"}, "notes_on_the_results": {"notes": ["The plasma frequency is 5.26 eV along b, 3.86 at 8° from [10−1] and 3.07 at 7° from [101], with a root mean square of 4.16. On their own k-mesh, these sums have 0.65 states per eV and atom at the Fermi level.", "The resistivity times λ is 9.16 × 10⁻¹⁶ Ω m² along b, 15.7 at 11° from [10−1] and 23.6 at 3° from [101], with a harmonic mean of 13.9.", "The remaining notes are on the crystal's structure and ground state.", "Started from a learned potential's guess instead, DFT relaxes the crystal into another form, with space group P2/m and 21.06 Å³ per atom, which is 33 meV per atom lower, and which the energy above the hull doesn't count."]}, "run_times": {"this_property": ["r²SCAN single point with band energies, 8 runs (11 atoms, 210 k-points): from 10 s (bands at 250 k-points) to 33 s (bands at 320 k-points) on 16 vCPUs, summing to 2.5 min.", "BoltzTraP2, band interpolation and Boltzmann transport, 4 runs (11 atoms): from 3 s (8 bands, 95 irreducible k-points) to 15 s (9 bands, 1,860 irreducible k-points) on 4 vCPUs (Intel Xeon), summing to 27 s.", "Together these used 41 vCPU-minutes."]}}